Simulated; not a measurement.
{"material": "perovskite BaTiO₃ with 3 La for Ba and 3 Al for Ti in 8 formula units, with its cations in a quasi-random order, stress-free", "wanted": "its energy against competing phases", "series": ["perovskite ATiO₃ with 3 La for A and 3 Al for Ti in 8 formula units, with its cations in a quasi-random order, stress-free: A changes", "perovskite BaTiO₃ with n times 1 La for Ba and 1 Al for Ti, with its cations in a quasi-random order, stress-free: the share changes", "perovskite BaTiO₃ with 3 M for Ba and 3 Al for Ti in 8 formula units, with its cations in a quasi-random order, stress-free: M changes"], "method": "Plane-wave PAW DFT in VASP 6.6.1 (a patched build, r10), at 0 K and without spin, in a neutral periodic cell, Ba₅La₃Ti₅Al₃O₂₄. It has a cutoff of 600 eV, mostly the GW potentials, a correction for Pulay stress, and 8 k-points, moved a quarter of a step off Γ. Its cations' order is the one in that cell whose pair correlations are nearest to a random alloy's. The learned potential PET-MAD searched for distortions from 34 shaken starts, and PBEsol relaxed its lowest minimum. As the cell repeats, its added La and Al atoms form endless sheets of sites under 4 Å apart. Each functional relaxed the atoms and the lattice itself, and went on downhill wherever a vibration at Γ was unstable, alone or with a strain, whose stiffness was taken from the learned potential. So only distortions with this cell's period were tried. Each other phase has its own search and relaxations, in a cell and on a k-mesh of its own. HSE06's energies are for the r²SCAN+rVV10 structures, as PBEsol's on a fine k-mesh plus the hybrid's change from it on a coarse one.", "definitions": "A formula unit is that of the undoped host, BaTiO₃, with its share of any added or missing atoms. Energies have no zero-point or thermal part, and no surfaces. A cell's framework is the bonds of the cations on Ti's sites, up to 1.3 times each one's mean length. The cell counts as its phase while it keeps most of the ideal framework's bonds, gains few others, and keeps roughly its shape, so it may be tilted, distorted, or rebuilt around a dopant. Coordinations are Hoppe's effective ones. Other compounds of these elements, which weren't tried, may lie lower.", "known_errors": ["These energies have no check against measurements for such oxides.", "In four cases, finer k-meshes moved these energies by up to 1.5 meV per formula unit (6% of that difference), and HSE06's by up to 4 meV (1% of that one).", "A doped cell is one arrangement, and not an average over them. So the arrangement, and the cell's shape, can decide the sign of a change, and of a trend with the share.", "The learned potential slightly favours polar forms. Of the first 135 cells that were searched again from another seed, two ended lower, by 1 and 4 meV per formula unit. "], "a_formula_unit_could_split_into": {"perovskite BaTiO₃": 0.625, "perovskite LaAlO₃": 0.375}, "its energy over the compounds into which it could split, in meV per formula unit": {"r²SCAN+rVV10": 160.7, "PBEsol": 140.1, "LDA": 132.8, "HSE06": 158.4, "methods_agree_on_the_sign": "yes"}, "each_phase_in_r²SCAN+rVV10": {"perovskite": {"space_group": "Cm", "a_b_c_A": [3.92, 3.92, 3.905], "volume_per_formula_unit_A3": 59.99, "mean_bond_A_and_coordination": {"Ba": [2.802, 11.9], "La": [2.692, 11.6], "Ti": [1.962, 6.0], "Al": [1.953, 6.0]}, "framework's_bonds": {"ideal": 48, "lost": 0, "new": 0}, "largest_shift_from_an_ideal_site_A": 0.14, "HSE06_gap_eV": 3.21}, "perovskite BaTiO₃": {"space_group": "R3m", "a_b_c_A": [4.005, 4.005, 4.007], "volume_per_formula_unit_A3": 64.27, "mean_bond_A_and_coordination": {"Ba": [2.829, 11.9], "Ti": [1.952, 5.1]}, "framework's_bonds": {"ideal": 24, "lost": 0, "new": 0}, "largest_shift_from_an_ideal_site_A": 0.19, "HSE06_gap_eV": 3.87}, "perovskite LaAlO₃": {"space_group": "Imma", "a_b_c_A": [3.784, 3.775, 3.784], "volume_per_formula_unit_A3": 54.04, "mean_bond_A_and_coordination": {"La": [2.65, 11.4], "Al": [1.896, 6.0]}, "framework's_bonds": {"ideal": 24, "lost": 0, "new": 0}, "largest_shift_from_an_ideal_site_A": 0.18, "HSE06_gap_eV": 5.15}}, "run_times": ["a search with the learned potential PET-MAD, 3 runs (20 to 40 atoms): 81 to 180 s each on 16 vCPUs (AMD EPYC).", "PBEsol relaxation in VASP, 2 runs (40 atoms): 318 to 565 s each on 32 vCPUs (AMD EPYC).", "PBEsol forces on displaced atoms in VASP, 8 runs (40 atoms): 1,275 to 3,652 s each on 32 vCPUs (AMD EPYC).", "r²SCAN+rVV10 relaxation in VASP, 2 runs (40 atoms): 1,021 to 1,899 s each on 32 vCPUs (AMD EPYC).", "PBEsol permittivity and Born charges by perturbation theory in VASP, 2 runs (40 atoms): 1,427 to 2,219 s each on 32 vCPUs (AMD EPYC).", "r²SCAN+rVV10 forces on displaced atoms in VASP, 6 runs (40 atoms): 704 to 2,065 s each on 32 vCPUs (AMD EPYC, Intel Xeon).", "r²SCAN+rVV10 relaxation under constant forces in VASP, 4 runs (40 atoms): 1,256 to 1,796 s each on 32 vCPUs (AMD EPYC, Intel Xeon).", "r²SCAN+rVV10 levels on a fine mesh in VASP (40 atoms): 720 s on 32 vCPUs (AMD EPYC).", "PBEsol relaxation under constant forces in VASP, 2 runs (40 atoms): 815 to 824 s each on 32 vCPUs (AMD EPYC).", "PBEsol levels on a fine mesh in VASP, 2 runs (40 atoms): 581 to 709 s each on 32 vCPUs (AMD EPYC).", "LDA relaxation in VASP (40 atoms): 386 s on 32 vCPUs (AMD EPYC).", "LDA forces on displaced atoms in VASP, 3 runs (40 atoms): 208 to 2,583 s each on 32 vCPUs (AMD EPYC, Intel Xeon).", "LDA permittivity and Born charges by perturbation theory in VASP (40 atoms): 1,886 s on 32 vCPUs (Intel Xeon).", "LDA relaxation under constant forces in VASP, 2 runs (40 atoms): 561 to 734 s each on 32 vCPUs (AMD EPYC).", "LDA levels on a fine mesh in VASP (40 atoms): 452 s on 32 vCPUs (AMD EPYC).", "HSE06 single point in VASP, 3 runs (20 to 40 atoms): 255 to 854 s each on 32 vCPUs (AMD EPYC).", "dielectric-dependent hybrid single point in VASP (40 atoms): 1,166 s on 32 vCPUs (AMD EPYC).", "PBEsol relaxation in VASP, 8 runs (20 atoms): 97 to 380 s each on 16 vCPUs (AMD EPYC, Intel Xeon).", "PBEsol forces on displaced atoms in VASP, 4 runs (20 atoms): 767 to 889 s each on 16 vCPUs (AMD EPYC, Intel Xeon).", "r²SCAN+rVV10 relaxation in VASP, 2 runs (20 atoms): 628 to 671 s each on 16 vCPUs (AMD EPYC).", "PBEsol permittivity and Born charges by perturbation theory in VASP, 2 runs (20 atoms): 805 to 1,120 s each on 16 vCPUs (AMD EPYC, Intel Xeon).", "r²SCAN+rVV10 forces on displaced atoms in VASP, 4 runs (20 atoms): 537 to 859 s each on 16 vCPUs (AMD EPYC).", "LDA relaxation in VASP, 2 runs (20 atoms): 174 to 229 s each on 16 vCPUs (AMD EPYC, Intel Xeon).", "LDA forces on displaced atoms in VASP, 2 runs (20 atoms): 360 to 547 s each on 16 vCPUs (AMD EPYC).", "PBEsol levels on a fine mesh in VASP, 2 runs (20 atoms): 130 to 291 s each on 16 vCPUs (AMD EPYC)."]}